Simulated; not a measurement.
{"material": "Fm-3m Au(111) on I4/mmm Bi₂O₂Se(103)", "family": "metals on semiconductors and insulators", "design": {"substrate": "Bi2O2Se", "film": "Au", "fit": 1}, "method": "One abrupt interface between two stoichiometric slabs in vacuum, at 0 K, with the film strained to the substrate. Indices are on the axes of each space group's standard setting. Each crystal was relaxed beforehand in r²SCAN+rVV10 in VASP. The learned potential PET-MAD ranked its faces and endings, and with D3 chose the arrangement, and but for magnetic metals and some other magnets set the film's thinning and inner displacements and each slab's far face, which DFT holds as they are. r²SCAN+rVV10 in our DFT code (PAW, 480 eV, dipole correction) relaxed up to 6 Å on each side of the interface, and the same atoms of each slab alone, for up to three pairs of endings. The values are those of the pair with the highest work of separation less the cost of its two cuts, which is the potential's less what the bare slabs gain in DFT. Band edges are those of the unstrained bulk crystals in HSE06, plus any spin–orbit shift, lined up by the atoms' potentials in each slab's middle, and followed to the interface along any field there. The spin–orbit shifts of Bi₂O₂Se are HSE06's own, on that build. They're how far the whole zone's edges move, against the mean potential, when the coupling is turned on.", "check_against_measurements": {"summary": "The barriers were compared with published measurements on 249 pairs, whatever face was measured and with a pair's two barriers related by its measured gap, and were 0.45 eV off for electrons and 0.53 for holes (root mean square), with the largest misses on wide gaps. Their differences between two substrates under one metal beat predicting none, though for electrons only narrowly without the gaps of over 5 eV, but those between two metals on one substrate didn't: they were 0.44 eV off against 0.38, though 70% of those measured at 0.2 eV or more had the right sign. The works were compared with those of 62 pairs, mostly from liquid drops on ceramics or glass and then raised by 28% (the median by which the solid metals' calculated surface energies exceed their liquids' measured surface tensions), and were 0.76 J/m² too high on average, most of all on nitrides, SiC and diamond, and their differences were worse than predicting none (1.04 against 0.54 J/m²). The dipole is unchecked. Where two metals' barriers were calculated to differ by 0.65 eV or more, the measured difference was typically a third of that, so a ranking of metals is the calculation's, and may not hold in real contacts. The 25 electron barriers that were calculated at 0.6 eV or less, with 1.5 eV or more for holes, were 0.5 eV too low on average. About a fifth of the library was added after this comparison: most of its magnets, ordered alloys and semimetals, every crystal of over 24 atoms, and those with Pr, Nd or a noble gas. Eleven electron barriers with those metals, seven of them Cr's, were then 0.77 eV off, or 0.43 without Cr on BN, which was 2.2 eV too low. Three more were stopped unfinished.", "properties": {"electron barrier": {"bar": "missed, with an error in a change of substrate of 0.63 eV, against a bar of 0.40 and 1.31 for predicting no change", "least_change_taken_as_resolved": "0.65 eV"}, "hole barrier": {"bar": "missed, with an error in a change of substrate of 0.80 eV, against a bar of 0.40 and 1.71 for predicting no change", "least_change_taken_as_resolved": "0.8 eV"}}, "failed": {"a barrier's change between two metals on one substrate": "an error of 0.44 eV, against a bar of 0.40 and 0.38 for predicting no change", "work of separation": "an error in a change of 1.04 J/m², against a bar of 0.45 and 0.54 for predicting no change"}}, "known_limit": "Against measurements of liquid metals on crystals with a gap, this method's works of separation did worse than predicting no change. They are those of ideal, clean faces, and can be many times the measured ones, above all on diamond, SiC and nitrides. Our DFT code often warns that a k-mesh, which is shifted off Γ, lacks the crystal's symmetry. For 107 bulk crystals with that warning, the HSE06 gaps were within 0.1 eV of VASP's. Its effect on the slabs is untested.", "warnings": ["Nothing tests how far the two crystals would react in time, or whether this interface could be grown. Other faces, endings or oxygen contents can give very different values."], "caution": "Some of these results are doubtful; see the notes after them.", "substrate": {"formula": "Bi2O2Se", "space_group": "I4/mmm", "lattice_lengths_A": [3.884, 3.884, 12.224], "face": "(103)", "cells_in_the_ending": 1, "outer_planes_before_relaxing": "O, BiSe at 0.6 Å, Bi at 0.9 Å, O at 1.4 Å", "on_the_relaxed_bare_face": "each element's outermost atom lies at a depth of 0.0 Å for O, 0.6 Å for Bi and 0.8 Å for Se", "hse06_gap_eV": 0.86, "r2scan_rvv10_gap_without_spin_orbit_coupling_eV": 0.85, "spin_orbit_coupling_included": true, "bare_ionisation_energy_eV": 5.47, "bare_electron_affinity_eV": 4.62}, "film": {"formula": "Au", "space_group": "Fm-3m", "lattice_lengths_A": [4.112, 4.112, 4.112], "face": "(111)", "cells_in_the_ending": 1, "outer_planes_before_relaxing": "Au, Au at 2.4 Å", "note": "The lattice lengths are the unstrained crystal's, and the bare levels the strained film's.", "bare_work_function_eV": 5.26}, "fit": "9 cells of Au(111) on 2 of Bi₂O₂Se(103), with [1-32] along [010], in 65.6 Å² and 125 atoms; the film is strained by +1.8% and −2.2% in the plane and +0.3% along its normal", "values": {"electron_barrier_eV": null, "hole_barrier_eV": null, "work_of_separation_J_per_m2": 0.96, "shortest_distance_across_A": 2.39, "interface_dipole_eV": null}, "standard_errors": {"electron_barrier_eV": null, "hole_barrier_eV": null, "interface_dipole_eV": null}, "definitions": {"electron_barrier_eV": "The substrate's conduction edge less the Fermi level.", "hole_barrier_eV": "The Fermi level less the substrate's valence edge.", "work_of_separation_J_per_m2": "The energy to part the interface into two relaxed slabs, with the film still strained.", "shortest_distance_across_A": "The shortest distance between an atom of the substrate and one of the film.", "interface_dipole_eV": "How far joining raises the film's levels against the substrate's, from where a common vacuum level puts them.", "standard_errors": "Rough allowances for tied endings, a field in a slab, charge in r²SCAN's bands or a semimetal's gap on the k-mesh. They aren't statistical, and leave out the method's own error."}, "search": ["the learned potential PET-MAD, with D3's dispersion, relaxed 32 placings, and has a work of separation of 0.89 J/m² for this one", "Bi₂O₂Se ends, before relaxing and in one cell of its face, in O, BiSe at 0.6 Å, Bi at 0.9 Å, O at 1.4 Å"], "other_endings": [], "bonding": "shortest distance across 2.39 Å (Au–O, the film's atom first); contacts within 1.17 times their covalent radii and 0.7 Å of both atoms' shortest: Au–Se 3.0 per nm² at 2.65–2.84 Å, Au–Bi 4.6 per nm² at 2.85–3.00 Å", "structure": {"cell_A": [[-7.769, 0.0, 0.0], [-1.942, -8.444, 0.0], [0.0, 0.0, 46.08]], "symbols": "O Bi Se Bi O O Bi Se Bi O O Bi Se Bi O O Bi Se Bi O O Bi Se Bi O O Bi Se Bi O O Bi Se Bi O O Bi Se Bi O O Bi Se Bi O O Bi Se Bi O O Bi Se Bi O O Bi Se Bi O O Bi Se Bi O O Bi Se Bi O O Bi Se Bi O O Bi Se Bi O Au Au Au Au Au Au Au Au Au Au Au Au Au Au Au Au Au Au Au Au Au Au Au Au Au Au Au Au Au Au Au Au Au Au Au Au Au Au Au Au Au Au Au Au Au", "substrate_atoms": 80, "positions_from_the_learned_potential_A": [[-3.91, -1.76, 6.7], [-3.91, -4.0, 7.23], [-5.84, -6.45, 7.5], [-5.91, -0.92, 7.53], [-5.85, -3.07, 8.04], [-3.89, -4.31, 9.43], [-3.89, -6.6, 9.83], [-3.86, -0.81, 10.06], [-5.84, -3.46, 10.38], [-5.83, -5.65, 10.85], [-3.88, -7.04, 12.21], [-5.83, -0.85, 12.75], [-3.88, -3.49, 12.91], [-5.83, -6.13, 13.08], [-5.83, -8.38, 13.62], [-5.83, -1.27, 15.02], [-5.83, -3.53, 15.56], [-3.88, -6.17, 15.73], [-3.88, -0.36, 15.89], [-3.88, -2.62, 16.43], [-5.83, -3.96, 17.83], [-5.83, -6.21, 18.37], [-5.83, -0.4, 18.54], [-3.88, -3.04, 18.7], [-3.88, -5.3, 19.24], [-5.83, -6.64, 20.65], [-3.88, -0.44, 21.18], [-5.83, -3.08, 21.35], [-3.88, -5.72, 21.52], [-3.88, -7.98, 22.05], [-3.89, -0.87, 23.46], [-3.87, -3.12, 23.97], [-5.83, -5.81, 24.18], [-3.87, -8.36, 24.34], [-5.82, -2.22, 24.79], [-3.89, -3.54, 26.29], [-3.9, -5.78, 26.99], [-3.91, -0.01, 27.28], [-5.85, -2.63, 27.04], [-5.94, -4.83, 27.51], [-7.8, -1.76, 6.7], [-7.79, -4.0, 7.23], [-1.95, -6.45, 7.5], [-2.02, -0.92, 7.53], [-1.96, -3.07, 8.04], [-7.78, -4.31, 9.43], [-7.77, -6.6, 9.83], [-7.74, -0.81, 10.06], [-1.95, -3.46, 10.38], [-1.95, -5.65, 10.85], [-7.77, -7.04, 12.21], [-1.94, -0.85, 12.75], [-7.77, -3.49, 12.91], [-1.94, -6.13, 13.08], [-1.94, -8.38, 13.62], [-1.94, -1.27, 15.02], [-1.94, -3.53, 15.56], [-7.77, -6.17, 15.73], [-7.77, -0.36, 15.89], [-7.77, -2.62, 16.43], [-1.94, -3.96, 17.83], [-1.94, -6.21, 18.37], [-1.94, -0.4, 18.54], [-7.77, -3.04, 18.7], [-7.77, -5.3, 19.24], [-1.94, -6.64, 20.65], [-7.77, -0.44, 21.18], [-1.94, -3.08, 21.35], [-7.77, -5.72, 21.52], [-7.77, -7.98, 22.05], [-7.77, -0.86, 23.46], [-7.79, -3.1, 23.9], [-1.93, -5.81, 24.13], [-7.77, -8.4, 24.3], [-1.96, -2.21, 24.81], [-7.78, -3.53, 26.14], [-7.77, -5.77, 26.6], [-0.04, -0.07, 26.9], [-1.91, -2.66, 27.08], [-1.85, -4.9, 27.49], [-8.56, -7.14, 39.38], [-6.91, -7.44, 36.94], [-6.11, -0.25, 34.56], [-8.55, -7.13, 32.06], [-6.96, -7.43, 29.62], [-7.27, -1.51, 39.38], [-5.61, -1.81, 36.94], [-6.76, -3.06, 34.56], [-7.28, -1.44, 32.21], [-5.67, -1.8, 29.91], [-3.6, -8.08, 39.38], [-1.94, -8.38, 36.94], [-1.15, -1.19, 34.56], [-3.58, -8.04, 32.1], [-1.98, -8.35, 29.56], [-7.92, -4.33, 39.38], [-6.26, -4.63, 36.94], [-7.41, -5.88, 34.56], [-7.92, -4.3, 32.22], [-6.3, -4.62, 29.89], [-2.3, -2.45, 39.38], [-0.65, -2.75, 36.94], [-1.8, -4.0, 34.56], [-2.31, -2.38, 32.2], [-0.66, -2.69, 29.87], [-4.46, -0.57, 39.38], [-2.81, -0.88, 36.94], [-3.96, -2.12, 34.56], [-4.46, -0.53, 32.19], [-2.85, -0.82, 29.73], [-2.95, -5.26, 39.38], [-1.3, -5.57, 36.94], [-2.44, -6.82, 34.56], [-2.94, -5.24, 32.23], [-1.29, -5.51, 29.82], [-5.11, -3.39, 39.38], [-3.45, -3.69, 36.94], [-4.6, -4.94, 34.56], [-5.13, -3.37, 32.25], [-3.48, -3.61, 29.89], [-5.76, -6.2, 39.38], [-4.1, -6.51, 36.94], [-5.25, -7.75, 34.56], [-5.76, -6.21, 32.17], [-4.05, -6.39, 29.78]], "relaxed_positions_A": [[-3.91, -1.76, 6.7], [-3.91, -4.0, 7.23], [-5.84, -6.45, 7.5], [-5.91, -0.92, 7.53], [-5.85, -3.07, 8.04], [-3.89, -4.31, 9.43], [-3.89, -6.6, 9.83], [-3.86, -0.81, 10.06], [-5.84, -3.46, 10.38], [-5.83, -5.65, 10.85], [-3.88, -7.04, 12.21], [-5.83, -0.85, 12.75], [-3.88, -3.49, 12.91], [-5.83, -6.13, 13.08], [-5.83, -8.38, 13.62], [-5.83, -1.27, 15.02], [-5.83, -3.53, 15.56], [-3.88, -6.17, 15.73], [-3.88, -0.36, 15.89], [-3.88, -2.62, 16.43], [-5.83, -3.96, 17.83], [-5.83, -6.21, 18.37], [-5.83, -0.4, 18.54], [-3.88, -3.04, 18.7], [-3.88, -5.3, 19.24], [-5.83, -6.64, 20.65], [-3.88, -0.44, 21.18], [-5.83, -3.08, 21.35], [-3.88, -5.72, 21.52], [-3.88, -7.98, 22.05], [-3.88, -0.87, 23.44], [-3.86, -3.14, 24.01], [-5.81, -5.82, 24.16], [-3.9, -8.37, 24.35], [-5.8, -2.23, 24.79], [-3.87, -3.58, 26.28], [-3.88, -5.76, 27.05], [-3.81, -0.17, 27.04], [-5.81, -2.57, 27.07], [-5.92, -4.85, 27.55], [-7.8, -1.76, 6.7], [-7.79, -4.0, 7.23], [-1.95, -6.45, 7.5], [-2.02, -0.92, 7.53], [-1.96, -3.07, 8.04], [-7.78, -4.31, 9.43], [-7.77, -6.6, 9.83], [-7.74, -0.81, 10.06], [-1.95, -3.46, 10.38], [-1.95, -5.65, 10.85], [-7.77, -7.04, 12.21], [-1.94, -0.85, 12.75], [-7.77, -3.49, 12.91], [-1.94, -6.13, 13.08], [-1.94, -8.38, 13.62], [-1.94, -1.27, 15.02], [-1.94, -3.53, 15.56], [-7.77, -6.17, 15.73], [-7.77, -0.36, 15.89], [-7.77, -2.62, 16.43], [-1.94, -3.96, 17.83], [-1.94, -6.21, 18.37], [-1.94, -0.4, 18.54], [-7.77, -3.04, 18.7], [-7.77, -5.3, 19.24], [-1.94, -6.64, 20.65], [-7.77, -0.44, 21.18], [-1.94, -3.08, 21.35], [-7.77, -5.72, 21.52], [-7.77, -7.98, 22.05], [-7.76, -0.86, 23.45], [-7.78, -3.09, 23.93], [-1.91, -5.81, 24.15], [-7.75, -8.41, 24.3], [-1.94, -2.21, 24.79], [-7.76, -3.54, 26.16], [-7.75, -5.72, 26.64], [0.01, -0.14, 26.98], [-1.91, -2.58, 27.11], [-1.83, -4.94, 27.53], [-8.66, -7.13, 39.35], [-7.0, -7.43, 36.92], [-6.21, -0.23, 34.54], [-8.67, -7.08, 32.13], [-7.06, -7.34, 29.77], [-7.36, -1.5, 39.35], [-5.71, -1.8, 36.92], [-6.86, -3.05, 34.54], [-7.36, -1.41, 32.21], [-5.72, -1.71, 29.91], [-3.7, -8.06, 39.35], [-2.04, -8.37, 36.92], [-1.25, -1.17, 34.54], [-3.67, -8.02, 32.11], [-2.04, -8.3, 29.61], [-8.01, -4.31, 39.35], [-6.36, -4.61, 36.92], [-7.5, -5.86, 34.54], [-7.99, -4.27, 32.22], [-6.37, -4.53, 29.87], [-2.4, -2.43, 39.35], [-0.74, -2.74, 36.92], [-1.89, -3.99, 34.54], [-2.4, -2.34, 32.2], [-0.76, -2.62, 29.88], [-4.56, -0.56, 39.35], [-2.9, -0.86, 36.92], [-4.05, -2.11, 34.54], [-4.54, -0.48, 32.2], [-2.96, -0.68, 29.7], [-3.05, -5.25, 39.35], [-1.39, -5.55, 36.92], [-2.54, -6.8, 34.54], [-3.03, -5.18, 32.23], [-1.36, -5.42, 29.84], [-5.21, -3.37, 39.35], [-3.55, -3.68, 36.92], [-4.7, -4.92, 34.54], [-5.21, -3.33, 32.23], [-3.56, -3.53, 29.87], [-5.85, -6.19, 39.35], [-4.2, -6.49, 36.92], [-5.35, -7.74, 34.54], [-5.83, -6.16, 32.19], [-4.13, -6.35, 29.83]], "largest_force_eV_per_A": 0.067}, "notes_on_the_results": {"warnings": ["The Fermi level has reached r²SCAN's own conduction band, whose carriers hold it back, so the barriers are less sure. The edges are read just behind the relaxed atoms.", "The comparison with measurements had no search of the whole zone, and took every spin–orbit shift from r²SCAN, so it doesn't test how the edges of Bi₂O₂Se are found here."], "why_null": "Values of electron_barrier_eV, hole_barrier_eV and interface_dipole_eV that aren't known to be sound are left out."}, "run_times": ["structure search with the learned potential PET-MAD and D3 (125 atoms): 250 s on 16 vCPUs (AMD EPYC).", "r²SCAN+rVV10 potentials and edges of a bulk crystal in our DFT code (5 atoms): 5 s on 16 vCPUs (AMD EPYC).", "HSE06 band edges of a bulk crystal in our DFT code (5 atoms): 6 s on 16 vCPUs (AMD EPYC).", "r²SCAN+rVV10 relaxation of a slab in our DFT code, 3 runs (45 to 125 atoms): 43 to 433 s each on 16 vCPUs (AMD EPYC).", "r²SCAN+rVV10 single point of a slab in our DFT code, 3 runs (45 to 125 atoms): 39 to 335 s each on 16 vCPUs (AMD EPYC).", "HSE06 band edges of Bi₂O₂Se, at listed points and over the zone, in our DFT code (5 atoms): 14 s on 16 vCPUs (AMD EPYC).", "HSE06 band edges of Bi₂O₂Se over the zone, without and with spin–orbit coupling, each started from r²SCAN, in our DFT code (5 atoms): 34 s on 16 vCPUs (Intel Xeon)."]}